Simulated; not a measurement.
{"property": "segregation of a dopant, solute or vacancy to a planar fault", "host": "GaP", "host_structure": "zinc-blende", "fault": "coherent twin boundary on (1 1 1)", "guest": "Mn on a site of Ga, at a charge of −1", "series": ["Guests on sites of Ga at the coherent twin boundary on (1 1 1) in zinc-blende GaP"], "definition": "A segregation energy is that of the cell with the guest at a site, less that with it at the reference, 8.3 Å from the fault's middle. A negative one means that the fault binds the guest. The twin is a rotated one, which keeps the crystal's polarity. The cell has a uniform background of opposite charge, and no free carriers. The record is for this charge alone, which needn't be the stable one. The fault is polar: in r²SCAN an electron's potential energy steps by −0.003 eV across it, as the height rises towards the cation face. So a negative guest lies 0.003 eV higher anywhere below the fault, until free carriers screen the step. Its energies are shifted to count from the crystal on the other side, with the repeated cell's own field taken out. Every method takes r²SCAN's step, so they agree more than they otherwise would. ", "method": "r²SCAN in VASP 6.6.1, with plane waves and PAW, in a fixed periodic cell of 288 sites, in which the faults lie 19 Å apart and the guest 13.4 Å from its images. The learned potential PET-MAD, which knows no charge, relaxed 24 starts, with the guest or its neighbours pushed off each site. r²SCAN relaxed every atom, from each ideal site, shaken and without symmetry. It took the PAW files P, Ga and Mn_pv, and our own optimiser moved the atoms. Any Bader charges are critic2's, on VASP's grid, and any moments are within the PAW spheres. The plane waves had a cutoff of 350 eV, with Gaussian smearing of 0.01 eV, and energies are taken to zero width. The k-mesh was 2×2×1, shifted off Γ. Each final structure was run with and without spin, unless it had closed shells and a gap of over 0.4 eV, and the lower state kept. HSE06 and PBEsol repeated the main sites as single points on r²SCAN's structures, at 350 and 350 eV. The structures were scaled by 1.001 for PBEsol, which brings the pure host to that functional's own volume. HSE06 began from r²SCAN's spin, at the one k-point (¼, ¼, ¼) and with a coarser grid for the orbitals, and its energies add r²SCAN's change from those to its own mesh and grid. There is no spin–orbit coupling, and no vibration or temperature. Neighbours are listed out to 2.89 Å, or to 1.22 times the nearest one's distance if that is more. The clean fault's and the perfect crystal's values are from smaller cells, with their own meshes and cutoffs. VASP's warning BRMIX is harmless where it comes from starting a charged cell with neutral atoms' densities.", "known_errors": "No segregation energy has been checked against a measurement. Wider or longer cells moved ten guests' energies by 0.003 eV (3%) on average, and at most by 0.019. A search with about three times the starts, and harder shakes, changed one of 32 cases drawn at random by over 0.01 eV: an interstitial H, by 0.08. None of those guests had a lone pair. Any checks and tests that are quoted were made in another program, our DFT code, on like cells. On 33 cases in semiconductors, the two programs' segregation energies differed on average by 0.005 eV (2%) in r²SCAN and 0.004 (2%) in HSE06, and at most by 0.04 of 1.5 eV.", "segregation_energy_on_the_site_nearest_the_fault's_middle_eV": {"r2SCAN": -0.019, "HSE06": -0.022, "PBEsol": -0.013}, "agreement": "The methods agree on the sign. They span 0.009, or 50% of their mean size.", "sites": [{"height_ang": -1.19, "segregation_energy_eV": {"r2SCAN": -0.019, "HSE06": -0.022, "PBEsol": -0.013}, "r2SCAN": {"without_the_guest": {"stacking": "hexagonal", "neighbours_ang": "3 P at 2.369, 1 P at 2.378"}, "neighbours_ang": "3 P at 2.402, 1 P at 2.406", "move_off_the_site_ang": 0.02, "bader_charge_e": 1.0, "moment_muB": 4.14, "gap_on_a_mesh_that_misses_the_band_edges_eV": 1.45}}, {"height_ang": 1.98, "segregation_energy_eV": {"r2SCAN": 0.002, "HSE06": -0.005, "PBEsol": 0.011}, "r2SCAN": {"without_the_guest": {"stacking": "cubic", "neighbours_ang": "4 P at 2.368"}, "neighbours_ang": "4 P at 2.403", "move_off_the_site_ang": 0.01, "bader_charge_e": 1.0, "moment_muB": 4.15, "gap_on_a_mesh_that_misses_the_band_edges_eV": 1.44}}, {"height_ang": -4.35, "segregation_energy_eV": {"r2SCAN": 0.003}, "r2SCAN": {"without_the_guest": {"stacking": "cubic", "neighbours_ang": "4 P at 2.367"}, "neighbours_ang": "4 P at 2.399", "move_off_the_site_ang": 0.0, "bader_charge_e": 1.0, "moment_muB": 4.14, "gap_on_a_mesh_that_misses_the_band_edges_eV": 1.48}}, {"height_ang": 5.13, "segregation_energy_eV": {"r2SCAN": 0.003}, "r2SCAN": {"without_the_guest": {"stacking": "cubic", "neighbours_ang": "4 P at 2.367"}, "neighbours_ang": "3 P at 2.398, 1 P at 2.401", "move_off_the_site_ang": 0.01, "bader_charge_e": 1.0, "moment_muB": 4.14, "gap_on_a_mesh_that_misses_the_band_edges_eV": 1.48}}, {"height_ang": -7.5, "segregation_energy_eV": {"r2SCAN": 0.003}, "r2SCAN": {"without_the_guest": {"stacking": "cubic", "neighbours_ang": "4 P at 2.367"}, "neighbours_ang": "4 P at 2.399", "move_off_the_site_ang": 0.0, "bader_charge_e": 1.0, "moment_muB": 4.14, "gap_on_a_mesh_that_misses_the_band_edges_eV": 1.49}}, {"height_ang": 8.29, "role": "the reference", "stands_at_eV": 0.0, "r2SCAN": {"without_the_guest": {"stacking": "cubic", "neighbours_ang": "4 P at 2.367"}, "neighbours_ang": "4 P at 2.399", "move_off_the_site_ang": 0.0, "bader_charge_e": 1.0, "moment_muB": 4.14, "gap_on_a_mesh_that_misses_the_band_edges_eV": 1.49}}], "clean_fault_r2SCAN": {"energy_mJ_per_m2": 20.4, "expansion_along_the_normal_ang": 0.013, "volume_for_each_site_ang3": 20.43}, "perfect_crystal_r2SCAN": {"space_group": "F-43m (216)", "unstrained_cell_to_which_the_indices_refer": {"a_ang": 5.466, "b_ang": 5.466, "c_ang": 5.466, "alpha": 90.0, "beta": 90.0, "gamma": 90.0}, "bulk_modulus_at_fixed_shape_and_sites_GPa": 91, "unstrained_gap_on_its_own_denser_mesh_eV": 1.9}, "structures_r2SCAN": {"about": "The atoms are those nearest the guest, in Å from it, with z along the fault's normal.", "cell_ang": [[11.596, -6.695, 0.0], [0.0, 13.39, 0.0], [0.0, 0.0, 37.899]], "at_a_height_of_-1.19_ang": ["Mn 0.000 0.000 0.000", "P -1.951 1.130 -0.824", "P 0.005 0.000 2.402", "P 0.007 -2.258 -0.823", "P 1.960 1.128 -0.823", "Ga -3.856 0.025 -0.038", "Ga -1.911 1.106 3.161", "Ga -1.903 -3.357 -0.038", "Ga 0.006 -2.213 3.161", "Ga -1.945 3.333 -0.037", "Ga 1.922 1.107 3.161", "Ga 1.959 3.331 -0.038", "Ga 1.916 -3.356 -0.037", "Ga 3.867 0.025 -0.037", "Ga -1.942 1.126 -3.160", "Ga 0.007 -2.251 -3.159", "Ga 1.956 1.126 -3.159"], "at_the_reference": ["Mn 0.000 0.000 0.000", "P 1.958 1.129 -0.801", "P 0.000 -2.261 -0.801", "P -1.958 1.129 -0.801", "P 0.001 0.001 2.401", "Ga -1.914 -1.104 3.161", "Ga 1.915 -1.104 3.161", "Ga 0.001 2.212 3.162", "Ga 1.949 1.122 -3.137", "Ga -1.950 1.122 -3.138", "Ga -1.951 3.332 -0.020", "Ga 1.951 3.332 -0.020", "Ga 3.862 0.022 -0.020", "Ga -1.910 -3.357 -0.020", "Ga -3.861 0.022 -0.020", "Ga 1.911 -3.357 -0.020", "Ga 0.000 -2.255 -3.138"]}, "run_times": ["r²SCAN relaxation of the perfect crystal, in VASP (2 atoms): 101 s on 16 vCPUs (AMD EPYC).", "r²SCAN relaxation of a fault, with single points of it and of the perfect crystal, in VASP, 2 runs (24 to 44 atoms): 534 to 1,458 s each on 32 vCPUs (AMD EPYC).", "a search of a guest's sites and forms on the learned potential PET-MAD (288 atoms): 162 s on 16 vCPUs (AMD EPYC).", "r²SCAN runs of the wide cell without a guest, in VASP, 2 runs (288 atoms): 919 to 5,786 s each on 32 vCPUs (AMD EPYC).", "r²SCAN relaxation and single point of a guest at one site, in VASP, 6 runs (288 atoms): 8,969 to 40,002 s each on 32 vCPUs (AMD EPYC, Intel Xeon).", "HSE06 single points on r²SCAN's structures, in VASP, 3 runs (288 atoms): 14,049 to 16,008 s each on 32 vCPUs (AMD EPYC, Intel Xeon).", "PBEsol search for the perfect crystal's volume, in VASP (2 atoms): 11 s on 16 vCPUs (AMD EPYC).", "PBEsol single points on r²SCAN's structures, in VASP, 3 runs (288 atoms): 3,036 to 3,406 s each on 32 vCPUs (AMD EPYC)."]}